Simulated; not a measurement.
{"formula": "Mg5P8", "space_group": "C2/m", "property": "band gap", "method": {"name": "HSE06, without phonons or spin–orbit coupling, but for the values that name the coupling", "program": "dft", "known_error": "In our tests on 150 semiconductors to which it gave 1 to 4 eV, HSE06 missed the measured gap by 0.3 eV on average, and was up to about 1 eV too narrow in ionic ones."}, "notes": ["HSE06's band edges were sought on its k-mesh, at points where the ground state's bands lie at or near their edges, and where its own levels pointed to a narrower gap. So a place that symmetry doesn't fix is usually taken from those bands, and is only rough.", "Coordinates of k are in the reciprocal axes of the conventional cell."], "values": {"band_gap_eV": 1.16, "gap_type": "indirect", "valence_top_at": "near k = (0.33, 1, −0.38)", "conduction_bottom_at": "near k = (0.64, 0, 0)", "least_direct_gap_eV": 1.35, "least_direct_gap_at": "near k = (0.31, 1, −0.05)", "band_gap_with_spin_orbit_eV": 1.16}, "structure": {"cell": {"a": 6.421, "b": 11.102, "c": 7.023, "beta": 107.72}, "sites": [["Mg", "2a", 0, 0, 0], ["Mg", "4g", 0, 0.331, 0], ["Mg", "4h", 0, 0.1666, 0.5], ["P", "4i", 0.2576, 0, 0.7447], ["P", "4i", 0.4461, 0, 0.3322], ["P", "8j", 0.2418, 0.3386, 0.7467]], "relaxed_in": "r²SCAN", "starting_structure": "a guess, made by putting other elements into another crystal's structure, and relaxing or resizing it with learned potentials"}, "ground_state": {"method": "r²SCAN", "program": "dft", "energy_above_hull_meV_per_atom": 77, "band_gap_eV": 0.85, "magnetic_order": "none"}, "notes_on_the_results": {"notes": ["Spin–orbit coupling doesn't change the gap in r²SCAN on this structure, and so is taken not to change HSE06's."]}, "run_times": {"this_property": ["HSE06 single point with band energies (13 atoms, 63 k-points, bands at 9 k-points): 18 s on 16 vCPUs (AMD EPYC).", "r²SCAN+SOC single point with band energies (13 atoms, 63 k-points, with a search for the band edges over many further k-points): 15 s on 16 vCPUs (AMD EPYC).", "Together these used 8.8 vCPU-minutes.", "Of these, the runs added for a study of the band edges with spin–orbit coupling (methods run: r²SCAN+SOC) used 4.0 vCPU-minutes.", "A calculation may also rest on runs that weren't added for it."]}}